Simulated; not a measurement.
{"material": "R-3m BaGeF₆(11-20) on P6₃/mmc SrCuAs(0001)", "family": "junctions of semiconductors and insulators", "design": {"substrate": "SrCuAs", "film": "BaGeF6", "fit": 1}, "method": "One abrupt interface between two stoichiometric slabs in vacuum, at 0 K, with the film strained to the substrate. Indices are on the axes of each space group's standard setting. Each crystal was relaxed beforehand in r²SCAN+rVV10 in VASP. The learned potential PET-MAD ranked its faces and endings, and with D3 chose the arrangement, and but for magnetic metals and some other magnets set the film's thinning and inner displacements and each slab's far face, which DFT holds as they are. r²SCAN+rVV10 in our DFT code (PAW, 480 eV, dipole correction) relaxed up to 6 Å on each side of the interface, and the same atoms of each slab alone, for up to three pairs of endings. The values are those of the pair with the highest work of separation less the cost of its two cuts, which is the potential's less what the bare slabs gain in DFT. Band edges are those of the unstrained bulk crystals in HSE06, plus any spin–orbit shift from r²SCAN in VASP, lined up by the atoms' potentials in each slab's middle, and followed to the interface along any field there.", "check_against_measurements": {"summary": "The valence offsets were compared with published measurements on 103 pairs, whatever face was measured, and the conduction offsets on 40, many of them derived from measured gaps. They were 0.91 and 0.93 eV off (root mean square). Half of the valence offsets were within 0.38 eV, but 19 missed by over 1 eV, and the worst by 3.9 eV. Sorted afterwards, those with a face that is said to be made neutral by a partly filled plane, or with a warning of a field, did no better than predicting no change, and those with a gap of over 6 eV were about 1.2 eV off. The work and the dipole are unchecked. About a fifth of the library was added after this comparison: most of its magnets, ordered alloys and semimetals, every crystal of over 24 atoms, and those with Pr, Nd or a noble gas.", "properties": {"valence offset": {"bar": "missed, with a mean error in a change of 0.92 eV, against a bar of 0.35 and 1.76 for predicting no change", "least_change_taken_as_resolved": "0.95 eV"}, "conduction offset": {"bar": "missed, with a mean error in a change of 0.70 eV, against a bar of 0.35 and 1.42 for predicting no change", "least_change_taken_as_resolved": "0.95 eV"}}}, "warnings": ["Nothing tests how far the two crystals would react in time, or whether this interface could be grown. Other faces, endings or oxygen contents can give very different values."], "caution": "Some of these results are doubtful; see the notes after them.", "substrate": {"formula": "SrCuAs", "space_group": "P6_3/mmc", "lattice_lengths_A": [4.242, 4.242, 8.512], "face": "(0001)", "cells_in_the_ending": 2, "outer_planes_before_relaxing": "Sr, Cu₂As₂ at 2.1 Å", "on_the_relaxed_bare_face": "each element's outermost atom lies at a depth of 0.0 Å for Sr, 1.6 Å for As and 1.7 Å for Cu", "hse06_gap_eV": 0.52, "r2scan_rvv10_gap_without_spin_orbit_coupling_eV": 0.11, "spin_orbit_coupling_included": true, "bare_ionisation_energy_eV": 1.93, "bare_electron_affinity_eV": 1.41}, "film": {"formula": "BaGeF6", "space_group": "R-3m", "lattice_lengths_A": [7.271, 7.271, 7.058], "face": "(11-20)", "cells_in_the_ending": 1, "outer_planes_before_relaxing": "F₂, BaGeF₂ at 1.3 Å, F₂ at 2.5 Å", "on_the_relaxed_bare_face": "each element's outermost atom lies at a depth of 0.0 Å for F, 1.2 Å for Ge and 1.3 Å for Ba", "note": "The lattice lengths are the unstrained crystal's, and the bare levels the strained film's.", "hse06_gap_eV": 8.56, "r2scan_rvv10_gap_without_spin_orbit_coupling_eV": 7.0, "spin_orbit_coupling_included": true, "bare_ionisation_energy_eV": 10.63, "bare_electron_affinity_eV": 2.08}, "fit": "3 cells of BaGeF₆(11-20) on 6 of SrCuAs(0001), with [0001] along [01-10], in 93.5 Å² and 228 atoms; the film is strained by +4.1% and +1.1% in the plane and −1.1% along its normal", "values": {"valence_offset_eV": -7.8, "conduction_offset_eV": 0.23, "work_of_separation_J_per_m2": 1.12, "shortest_distance_across_A": 2.29, "interface_dipole_eV": 0.9, "alignment": "straddling (type I), with the lower conduction edge in SrCuAs and the higher valence edge in SrCuAs"}, "standard_errors": {"valence_offset_eV": 0.2, "conduction_offset_eV": 0.2, "interface_dipole_eV": 0.2}, "definitions": {"valence_offset_eV": "The film's valence edge less the substrate's.", "conduction_offset_eV": "The film's conduction edge less the substrate's.", "work_of_separation_J_per_m2": "The energy to part the interface into two relaxed slabs, with the film still strained.", "shortest_distance_across_A": "The shortest distance between an atom of the substrate and one of the film.", "interface_dipole_eV": "How far joining raises the film's levels against the substrate's, from where a common vacuum level puts them.", "standard_errors": "Rough allowances for tied endings, a field in a slab, charge in r²SCAN's bands or a semimetal's gap on the k-mesh. They aren't statistical, and leave out the method's own error."}, "search": ["the learned potential PET-MAD, with D3's dispersion, relaxed 32 placings, and has a work of separation of 1.02 J/m² for this one", "SrCuAs(0001) is made neutral by a partly filled outer plane, and ends, before relaxing and in 2 cells of its face, in Sr, Cu₂As₂ at 2.1 Å", "BaGeF₆ ends, before relaxing and in one cell of its face, in F₂, BaGeF₂ at 1.3 Å, F₂ at 2.5 Å"], "other_endings": [], "bonding": "shortest distance across 2.29 Å (F–Sr, the film's atom first); contacts within 1.17 times their covalent radii and 0.7 Å of both atoms' shortest: F–Sr 11.8 per nm² at 2.29–2.72 Å, Ba–Cu 2.1 per nm² at 3.46–3.84 Å, Ba–As 2.1 per nm² at 3.58–3.70 Å", "structure": {"cell_A": [[-6.363, -3.674, 0.0], [6.363, -11.021, 0.0], [0.0, 0.0, 57.6]], "symbols": "Sr Cu As Cu As Sr Sr Cu As Cu As Sr Sr Cu As Cu As Sr Sr Cu As Cu As Sr Sr Cu As Cu As Sr Sr Cu As Cu As Sr Sr Cu As Cu As Sr Sr Cu As Cu As Sr Sr Cu As Cu As Sr Sr Cu As Cu As Sr Sr Cu As Cu As Sr Sr Cu As Cu As Sr Sr Cu As Cu As Sr Sr Cu As Cu As Sr Sr Cu As Cu As Sr Sr Cu As Cu As Sr Sr Cu As Cu As Sr Sr Cu As Cu As Sr F F Ba Ge F F F F F F Ba Ge F F F F F F Ba Ge F F F F F F Ba Ge F F F F F F Ba Ge F F F F F F Ba Ge F F F F F F Ba Ge F F F F F F Ba Ge F F F F F F Ba Ge F F F F F F Ba Ge F F F F F F Ba Ge F F F F F F Ba Ge F F F F F F Ba Ge F F F F F F Ba Ge F F F F F F Ba Ge F F F F", "substrate_atoms": 108, "positions_from_the_learned_potential_A": [[-2.06, -10.98, 6.9], [-0.06, -4.93, 8.6], [2.1, -6.14, 8.58], [-2.07, -8.54, 8.73], [0.01, -9.79, 8.72], [4.23, -7.35, 10.8], [0.01, -7.34, 10.76], [2.12, -6.12, 12.89], [-0.0, -4.9, 12.89], [-0.0, -9.8, 12.89], [-2.12, -8.57, 12.89], [-2.12, -11.02, 15.02], [-0.0, -7.35, 15.02], [-0.0, -4.9, 17.15], [2.12, -6.12, 17.15], [-2.12, -8.57, 17.15], [-0.0, -9.8, 17.15], [-2.12, -11.02, 19.28], [-0.0, -7.35, 19.28], [2.12, -6.12, 21.41], [-0.0, -4.9, 21.41], [-0.0, -9.8, 21.41], [-2.12, -8.57, 21.41], [-2.12, -11.02, 23.53], [-0.0, -7.35, 23.53], [-0.0, -4.9, 25.66], [2.12, -6.12, 25.66], [-2.12, -8.57, 25.66], [-0.0, -9.8, 25.66], [4.23, -7.38, 27.84], [0.02, -7.35, 27.79], [2.16, -6.11, 29.96], [0.01, -4.9, 29.87], [-0.03, -9.84, 29.81], [-2.13, -8.58, 29.77], [-0.16, -7.42, 31.75], [-4.18, -7.31, 6.9], [-2.18, -1.26, 8.6], [-0.03, -2.46, 8.58], [-4.19, -4.87, 8.73], [-2.11, -6.12, 8.72], [2.11, -3.68, 10.8], [-2.11, -3.67, 10.76], [-0.0, -2.45, 12.89], [-2.12, -1.22, 12.89], [-2.12, -6.12, 12.89], [-4.24, -4.9, 12.89], [2.12, -3.67, 15.02], [-2.12, -3.67, 15.02], [-2.12, -1.22, 17.15], [-0.0, -2.45, 17.15], [-4.24, -4.9, 17.15], [-2.12, -6.12, 17.15], [2.12, -3.67, 19.28], [-2.12, -3.67, 19.28], [-0.0, -2.45, 21.41], [-2.12, -1.22, 21.41], [-2.12, -6.12, 21.41], [-4.24, -4.9, 21.41], [2.12, -3.67, 23.53], [-2.12, -3.67, 23.53], [-2.12, -1.22, 25.66], [-0.0, -2.45, 25.66], [-4.24, -4.9, 25.66], [-2.12, -6.12, 25.66], [2.1, -3.67, 27.83], [-2.12, -3.65, 27.81], [0.07, -2.41, 29.94], [4.23, -12.23, 29.93], [-2.17, -6.14, 29.8], [-4.22, -4.88, 29.94], [-2.02, -3.68, 31.83], [0.06, -14.66, 6.9], [2.06, -8.61, 8.6], [4.22, -9.81, 8.58], [0.06, -12.21, 8.73], [2.13, -13.46, 8.72], [6.35, -11.03, 10.8], [2.13, -11.01, 10.76], [4.24, -9.8, 12.89], [2.12, -8.57, 12.89], [2.12, -13.47, 12.89], [-0.0, -12.25, 12.89], [0.0, 0.0, 15.02], [2.12, -11.02, 15.02], [2.12, -8.57, 17.15], [4.24, -9.8, 17.15], [-0.0, -12.25, 17.15], [2.12, -13.47, 17.15], [0.0, 0.0, 19.28], [2.12, -11.02, 19.28], [4.24, -9.8, 21.41], [2.12, -8.57, 21.41], [2.12, -13.47, 21.41], [-0.0, -12.25, 21.41], [0.0, 0.0, 23.53], [2.12, -11.02, 23.53], [2.12, -8.57, 25.66], [4.24, -9.8, 25.66], [-0.0, -12.25, 25.66], [2.12, -13.47, 25.66], [6.36, -11.02, 27.86], [2.14, -11.02, 27.82], [4.29, -9.78, 30.0], [2.13, -8.58, 30.0], [2.09, -13.49, 29.91], [0.02, -12.25, 29.89], [2.05, -11.02, 31.93], [4.53, -7.89, 50.69], [-0.37, -9.34, 50.7], [-4.28, -2.49, 49.35], [-1.1, -10.45, 49.52], [0.52, -11.3, 49.48], [-2.72, -9.59, 49.49], [-0.46, -9.33, 48.22], [-1.74, -11.55, 48.21], [1.51, -12.24, 47.04], [2.65, -5.0, 47.05], [5.26, -9.23, 45.87], [2.08, -11.07, 45.8], [3.74, -6.86, 45.81], [0.41, -10.38, 45.82], [2.63, -5.0, 44.55], [1.52, -12.23, 44.55], [-1.66, -11.62, 43.47], [-0.55, -9.29, 43.47], [-4.29, -2.49, 42.21], [-1.11, -10.45, 42.21], [0.56, -11.15, 42.21], [-2.78, -9.75, 42.21], [-0.55, -9.28, 40.96], [-1.66, -11.62, 40.95], [1.52, -12.24, 39.87], [2.63, -5.0, 39.87], [5.27, -9.23, 38.78], [2.08, -11.07, 38.64], [3.69, -6.9, 38.5], [0.44, -10.32, 38.55], [2.63, -5.03, 37.32], [1.46, -12.22, 37.36], [-1.3, -11.42, 36.09], [0.07, -9.29, 35.83], [2.55, -8.36, 35.35], [-0.79, -10.37, 34.69], [0.73, -11.39, 34.41], [-2.32, -9.39, 34.86], [-0.07, -9.34, 33.34], [-1.72, -11.44, 33.61], [-1.83, -1.77, 50.69], [6.0, -10.56, 50.7], [2.08, -3.71, 49.35], [-1.1, -0.65, 49.52], [0.52, -1.5, 49.48], [3.64, -10.81, 49.49], [5.9, -10.55, 48.22], [-1.74, -1.76, 48.21], [-4.85, -6.12, 47.04], [2.65, -9.89, 47.05], [-1.1, -3.1, 45.87], [-4.28, -4.94, 45.8], [3.74, -11.75, 45.81], [-5.95, -4.25, 45.82], [2.63, -9.89, 44.55], [-4.84, -6.11, 44.55], [-1.66, -1.83, 43.47], [5.81, -10.51, 43.47], [2.08, -3.72, 42.21], [-1.11, -0.66, 42.21], [0.56, -1.36, 42.21], [3.59, -10.97, 42.21], [5.81, -10.51, 40.96], [-1.66, -1.82, 40.95], [-4.84, -6.11, 39.87], [2.63, -9.9, 39.87], [-1.12, -3.08, 38.76], [-4.24, -4.97, 38.65], [3.73, -11.8, 38.59], [-5.88, -4.21, 38.49], [2.73, -9.92, 37.36], [-4.82, -6.11, 37.34], [-2.23, -1.71, 35.97], [5.47, -10.56, 36.09], [-4.67, -2.72, 35.33], [4.98, -11.71, 34.76], [0.17, -1.63, 35.0], [3.44, -10.74, 34.41], [5.89, -10.71, 33.62], [-2.06, -1.85, 33.51], [-1.83, -6.66, 50.69], [-0.37, -4.44, 50.7], [2.08, -8.61, 49.35], [-1.1, -5.55, 49.52], [0.52, -6.4, 49.48], [-2.72, -4.69, 49.49], [-0.46, -4.43, 48.22], [-1.74, -6.66, 48.21], [1.51, -7.34, 47.04], [-3.71, -3.77, 47.05], [-1.1, -8.0, 45.87], [2.08, -6.17, 45.8], [-2.62, -5.63, 45.81], [0.41, -5.48, 45.82], [-3.73, -3.77, 44.55], [1.52, -7.33, 44.55], [-1.66, -6.73, 43.47], [-0.55, -4.39, 43.47], [2.08, -8.61, 42.21], [-1.11, -5.55, 42.21], [0.56, -6.26, 42.21], [-2.78, -4.85, 42.21], [-0.55, -4.38, 40.96], [-1.66, -6.72, 40.95], [1.52, -7.34, 39.87], [-3.73, -3.78, 39.87], [-1.09, -8.02, 38.76], [2.05, -6.15, 38.65], [-2.6, -5.69, 38.61], [0.41, -5.41, 38.59], [-3.59, -3.84, 37.36], [1.4, -7.31, 37.39], [-1.84, -6.63, 36.04], [-0.57, -4.35, 36.12], [2.02, -3.72, 35.18], [-1.12, -5.5, 34.86], [0.53, -6.32, 34.85], [-2.75, -4.66, 34.59], [-0.36, -4.39, 33.62], [-1.69, -6.6, 33.53]], "relaxed_positions_A": [[-2.06, -10.98, 6.9], [-0.06, -4.93, 8.6], [2.1, -6.14, 8.58], [-2.07, -8.54, 8.73], [0.01, -9.79, 8.72], [4.23, -7.35, 10.8], [0.01, -7.34, 10.76], [2.12, -6.12, 12.89], [0.0, -4.9, 12.89], [0.0, -9.8, 12.89], [-2.12, -8.57, 12.89], [-2.12, -11.02, 15.02], [0.0, -7.35, 15.02], [0.0, -4.9, 17.15], [2.12, -6.12, 17.15], [-2.12, -8.57, 17.15], [0.0, -9.8, 17.15], [-2.12, -11.02, 19.28], [0.0, -7.35, 19.28], [2.12, -6.12, 21.41], [0.0, -4.9, 21.41], [0.0, -9.8, 21.41], [-2.12, -8.57, 21.41], [-2.12, -11.02, 23.53], [0.0, -7.35, 23.53], [0.0, -4.9, 25.66], [2.12, -6.12, 25.66], [-2.12, -8.57, 25.66], [0.0, -9.8, 25.66], [4.26, -7.4, 27.83], [0.02, -7.38, 27.8], [2.19, -6.18, 29.98], [0.05, -4.94, 29.9], [0.03, -9.86, 29.92], [-2.11, -8.63, 29.87], [-0.03, -7.39, 32.03], [-4.18, -7.31, 6.9], [-2.18, -1.26, 8.6], [-0.03, -2.46, 8.58], [-4.19, -4.87, 8.73], [-2.11, -6.12, 8.72], [2.11, -3.68, 10.8], [-2.11, -3.67, 10.76], [0.0, -2.45, 12.89], [-2.12, -1.22, 12.89], [-2.12, -6.12, 12.89], [-4.24, -4.9, 12.89], [2.12, -3.67, 15.02], [-2.12, -3.67, 15.02], [-2.12, -1.22, 17.15], [0.0, -2.45, 17.15], [-4.24, -4.9, 17.15], [-2.12, -6.12, 17.15], [2.12, -3.67, 19.28], [-2.12, -3.67, 19.28], [0.0, -2.45, 21.41], [-2.12, -1.22, 21.41], [-2.12, -6.12, 21.41], [-4.24, -4.9, 21.41], [2.12, -3.67, 23.53], [-2.12, -3.67, 23.53], [-2.12, -1.22, 25.66], [0.0, -2.45, 25.66], [-4.24, -4.9, 25.66], [-2.12, -6.12, 25.66], [2.13, -3.69, 27.81], [-2.11, -3.69, 27.82], [0.06, -2.45, 30.04], [4.25, -12.3, 29.96], [-2.1, -6.16, 29.9], [-4.23, -4.94, 29.96], [-2.01, -3.79, 32.19], [0.06, -14.66, 6.9], [2.06, -8.61, 8.6], [4.22, -9.81, 8.58], [0.06, -12.21, 8.73], [2.13, -13.46, 8.72], [6.35, -11.03, 10.8], [2.13, -11.01, 10.76], [4.24, -9.8, 12.89], [2.12, -8.57, 12.89], [2.12, -13.47, 12.89], [0.0, -12.25, 12.89], [0.0, 0.0, 15.02], [2.12, -11.02, 15.02], [2.12, -8.57, 17.15], [4.24, -9.8, 17.15], [0.0, -12.25, 17.15], [2.12, -13.47, 17.15], [0.0, 0.0, 19.28], [2.12, -11.02, 19.28], [4.24, -9.8, 21.41], [2.12, -8.57, 21.41], [2.12, -13.47, 21.41], [0.0, -12.25, 21.41], [0.0, 0.0, 23.53], [2.12, -11.02, 23.53], [2.12, -8.57, 25.66], [4.24, -9.8, 25.66], [0.0, -12.25, 25.66], [2.12, -13.47, 25.66], [6.37, -11.05, 27.85], [2.15, -11.05, 27.81], [4.32, -9.83, 30.08], [2.15, -8.64, 29.97], [2.15, -13.52, 30.0], [0.03, -12.3, 29.93], [2.12, -11.09, 32.13], [4.39, -7.77, 50.66], [-0.5, -9.23, 50.67], [-4.42, -2.37, 49.32], [-1.24, -10.33, 49.49], [0.38, -11.19, 49.45], [-2.86, -9.48, 49.46], [-0.6, -9.22, 48.19], [-1.88, -11.44, 48.18], [1.37, -12.13, 47.02], [2.52, -4.88, 47.02], [5.12, -9.11, 45.84], [1.94, -10.95, 45.77], [3.61, -6.74, 45.78], [0.28, -10.26, 45.79], [2.49, -4.88, 44.52], [1.38, -12.12, 44.52], [-1.8, -11.51, 43.44], [-0.69, -9.17, 43.44], [-4.42, -2.38, 42.18], [-1.24, -10.34, 42.18], [0.43, -11.04, 42.18], [-2.91, -9.63, 42.18], [-0.69, -9.17, 40.93], [-1.8, -11.51, 40.93], [1.38, -12.12, 39.84], [2.49, -4.88, 39.85], [5.14, -9.12, 38.66], [1.94, -10.96, 38.58], [3.53, -6.89, 38.5], [0.3, -10.21, 38.55], [2.53, -5.02, 37.29], [1.29, -12.15, 37.37], [-1.23, -11.16, 36.11], [0.4, -9.31, 35.65], [2.64, -7.93, 35.31], [-0.55, -10.4, 34.62], [0.81, -11.62, 34.46], [-1.88, -9.19, 34.53], [0.31, -9.58, 33.18], [-1.55, -11.46, 33.62], [-1.97, -1.65, 50.66], [5.86, -10.45, 50.67], [1.94, -3.6, 49.32], [-1.24, -0.53, 49.49], [0.38, -1.39, 49.45], [3.51, -10.7, 49.46], [5.76, -10.44, 48.19], [-1.88, -1.64, 48.18], [-4.99, -6.01, 47.02], [2.52, -9.78, 47.02], [-1.24, -2.99, 45.84], [-4.42, -4.83, 45.77], [3.61, -11.64, 45.78], [-6.09, -4.14, 45.79], [2.49, -9.78, 44.52], [-4.98, -6.0, 44.52], [-1.8, -1.71, 43.44], [5.68, -10.4, 43.44], [1.94, -3.6, 42.18], [-1.24, -0.54, 42.18], [0.43, -1.24, 42.18], [3.45, -10.86, 42.18], [5.67, -10.39, 40.93], [-1.8, -1.71, 40.93], [-4.98, -6.0, 39.84], [2.49, -9.78, 39.85], [-1.15, -2.93, 38.61], [-4.32, -4.86, 38.61], [3.6, -11.67, 38.59], [-5.97, -4.04, 38.44], [2.59, -9.79, 37.35], [-4.88, -5.92, 37.32], [-2.84, -1.32, 35.94], [5.11, -10.27, 36.04], [-4.88, -3.05, 35.36], [4.59, -11.51, 34.79], [-0.39, -1.49, 35.28], [3.25, -10.34, 34.28], [5.65, -10.74, 33.59], [-2.56, -1.62, 33.51], [-1.97, -6.55, 50.66], [-0.5, -4.33, 50.67], [1.94, -8.49, 49.32], [-1.24, -5.43, 49.49], [0.38, -6.29, 49.45], [-2.86, -4.58, 49.46], [-0.6, -4.32, 48.19], [-1.88, -6.54, 48.18], [1.37, -7.23, 47.02], [-3.85, -3.66, 47.02], [-1.24, -7.89, 45.84], [1.94, -6.05, 45.77], [-2.76, -5.52, 45.78], [0.28, -5.36, 45.79], [-3.87, -3.66, 44.52], [1.38, -7.22, 44.52], [-1.8, -6.61, 43.44], [-0.69, -4.27, 43.44], [1.94, -8.5, 42.18], [-1.24, -5.44, 42.18], [0.43, -6.14, 42.18], [-2.91, -4.73, 42.18], [-0.69, -4.27, 40.93], [-1.8, -6.61, 40.93], [1.38, -7.22, 39.84], [-3.87, -3.66, 39.85], [-1.31, -7.87, 38.57], [1.9, -6.05, 38.6], [-2.68, -5.56, 38.73], [0.27, -5.31, 38.62], [-3.61, -3.67, 37.42], [1.2, -7.21, 37.36], [-1.97, -6.58, 36.3], [-0.99, -4.12, 36.39], [2.28, -4.07, 32.72], [-1.11, -5.43, 35.15], [1.69, -6.53, 33.43], [-2.78, -4.53, 34.53], [-0.02, -3.58, 33.3], [-2.01, -6.24, 32.64]], "largest_force_eV_per_A": 0.645}, "notes_on_the_results": {"warnings": ["Alone, the slab of SrCuAs has states deep in its gap, as a face that isn't fully reconstructed does. Its bare levels, the dipole and the work may therefore be far from a real surface's, and so may the line-up where the crystals hardly bond.", "In the slab of BaGeF₆, the elements' potentials have shifted from the bulk's by amounts that differ by 0.42 eV, and their mean places its edges.", "In r²SCAN's narrower gaps the two crystals' bands overlap, so charge that passes between them may make the offsets too small.", "The joined cell has rearranged, moving an atom of Ba in BaGeF₆ by 2.3 Å, and another search could end elsewhere.", "The crystals have begun to react or mix, and the values include that. These atoms have lost at least half of their shortest bonds to their own crystal, and are bonded to the other: 1 Ba of BaGeF₆ (from F to Cu), 1 Ge of BaGeF₆ (from F to Sr) and 3 F of BaGeF₆ (from Ge to Sr).", "Relaxation hadn't settled in the joined cell (0.65 eV/Å)."]}, "run_times": ["structure search with the learned potential PET-MAD and D3 (228 atoms): 534 s on 16 vCPUs (Intel Xeon).", "r²SCAN+rVV10 potentials and edges of a bulk crystal in our DFT code, 2 runs (6 to 8 atoms): 5 to 8 s each on 16 vCPUs (AMD EPYC).", "HSE06 band edges of a bulk crystal in our DFT code, 2 runs (6 to 8 atoms): 10 s each on 16 vCPUs (AMD EPYC, Intel Xeon).", "r²SCAN+rVV10 relaxation of a slab in our DFT code, 4 runs (108 to 228 atoms): 1,222 to 8,314 s each on 16 vCPUs (AMD EPYC, Intel Xeon).", "r²SCAN+rVV10 single point of a slab in our DFT code (228 atoms): 2,472 s on 60 vCPUs (Intel Xeon).", "r²SCAN+rVV10 single point of a slab in our DFT code (108 atoms): 1,019 s on 16 vCPUs (AMD EPYC).", "r²SCAN+rVV10 relaxation of a slab in our DFT code (120 atoms): 74 s on 16 vCPUs (AMD EPYC).", "r²SCAN+rVV10 single point of a slab in our DFT code (120 atoms): 97 s on 16 vCPUs (AMD EPYC)."]}